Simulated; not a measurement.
{"formula": "Ba4PdRe2O12", "space_group": "C2/m", "property": "orbital make-up of the electronic states", "method": {"name": "r²SCAN, with Löwdin's projections of the states", "program": "our DFT code", "known_error": "In our tests on 61 crystals, our DFT code and VASP agreed within 0.05 eV on a centre and 1 point on a share nine times in ten, but another choice of orbitals often changes a share by 10 to 60% of itself, and typically moves a centre by 0.1 eV, or by 0.3 for an early metal's d and 0.7 for a metal's p."}, "notes": ["Our DFT code projects the states on free atoms' orbitals, made orthogonal by Löwdin's method, and our own script averages over energy, so counts and shares are approximate.", "A shell's centre is the mean energy of the middle 80% of its filled states, over all its element's atoms, and its marks are the means around their 10% and 90% points. Its count includes its share of the bonds, so a formally empty shell has one too.", "What a shell has below the lowest energy that is counted, as in the 2s bands of N, O and F, is left out, so its count can be short.", "Energies are from the valence-band top, and states are counted down to −12 eV, or −17 for Ba 5p. A shell may have gaps between its marks, so its centre is a mean and needn't be a level. Weight in a distant band can pull a mark far out, and the centre too.", "The shares of the highest filled and the lowest empty state are means over any states that are degenerate with them. Those within 0.3 eV can differ, since a flatter band nearby can outweigh that state.", "The rest of the states lies in shells that aren't named, such as most elements' outer s, or in no orbital, as between the atoms. Most metals' empty p shells aren't projected on, so their neighbours' counts and shares take in part of that weight.", "The empty d shell of Ba is projected on for the shares, and not for the counts.", "The d shell of Ba is wide enough to take in part of the neighbours' states, so its weight in the filled states can be too high.", "These states are calculated without spin–orbit coupling, which would split Ba 5p and Re 5d.", "The remaining notes are on the crystal's structure and ground state.", "In our tests on compounds of Rh, Ir, Pd, Pt or Au with oxygen or a halogen, the gap in r²SCAN was typically 30 to 50% narrower than HSE06's, which may itself be too wide."], "values": {"filled_shells": {"Ba 5p": {"electrons_per_atom": 5.9, "centre_eV": -11.48, "lower_mark_eV": -11.9, "upper_mark_eV": -10.1}, "Pd 4d": {"electrons_per_atom": 8.5, "centre_eV": -1.9, "lower_mark_eV": -5.0, "upper_mark_eV": -0.2}, "Re 5d": {"electrons_per_atom": 3.9, "centre_eV": -5.8, "lower_mark_eV": -6.5, "upper_mark_eV": -4.7}, "O 2p": {"electrons_per_atom": 5.0, "centre_eV": -3.24, "lower_mark_eV": -6.1, "upper_mark_eV": -1.2}}, "shares_within_0.3_eV_of_the_valence_band_top_percent": {"Pd 4d": 49, "O 2p": 45, "Ba 5d": 2, "Re 5d": 1, "the rest": 3}, "shares_within_0.3_eV_of_the_conduction_band_bottom_percent": {"Re 5d": 46, "O 2p": 33, "Pd 4d": 9, "Ba 5d": 6, "the rest": 6}, "shares_of_the_highest_filled_state_percent": {"Pd 4d": 53, "O 2p": 40, "Ba 5d": 3, "the rest": 4}, "shares_of_the_lowest_empty_state_percent": {"Re 5d": 57, "O 2p": 30, "Ba 5d": 6, "the rest": 6}}, "structure": {"cell": {"a": 10.355, "b": 5.59, "c": 9.858, "beta": 105.88}, "sites": [["Ba", "4i", 0.1379, 0, 0.3949], ["Ba", "4i", 0.275, 0, 0.8616], ["Pd", "2a", 0, 0, 0], ["Re", "4i", 0.4417, 0, 0.2641], ["O", "4i", 0.2789, 0, 0.1282], ["O", "4i", 0.3787, 0, 0.6321], ["O", "8j", 0.0011, 0.2508, 0.1495], ["O", "8j", 0.1097, 0.2635, 0.6361]], "relaxed_in": "r²SCAN", "starting_structure": "a guess, made by putting other elements into another crystal's structure, and relaxing or resizing it with learned potentials"}, "ground_state": {"method": "r²SCAN", "program": "our DFT code", "energy_above_hull_meV_per_atom": 0, "magnetic_order": "none"}, "notes_on_the_results": {"notes": ["The highest energy at which Ba 5p holds most of the states is −11.05 eV, and the next band begins 4.25 eV above that."]}, "run_times": {"this_property": ["Our DFT code, r²SCAN single point with density of states, 2 runs (19 atoms, 75 k-points, 864-point k-mesh for the density of states): 37 to 91 s each on 16 vCPUs.", "Of these, the runs added for the analysis of the shells (methods run: r²SCAN) used 24 vCPU-minutes.", "Of these, the runs added for the analysis of the band edges (methods run: r²SCAN) used 9.9 vCPU-minutes.", "A calculation may also rest on runs that weren't added for it."]}}